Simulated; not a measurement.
{"series": "Ordered monolayers: R = butyl; bare RuO₂(110); 5.10 molecules per nm²", "what_changes": "the head", "about": "These values are gathered from the members' own records, and the series may have further members that aren't given here. A pair of members is compared in the methods that have both. The methods disagree on it if two put it in opposite orders, each by more than any stated margin, and it's otherwise too close to tell if one is within that margin. Signs are counted likewise. A percentage is null where the mean size is within the margin. Agreement between methods doesn't show that they're right.", "quantities": [{"quantity": "the energy of the equation, per molecule, in eV", "methods_and_checks": ["Plane-wave PAW DFT in VASP 6.6.1, at 0 K with no vibrations. rev-vdW-DF2 relaxed the structures, and r²SCAN+rVV10, optB88-vdW and BEEF-vdW are single points on those. These calculations missed our marks against measured monolayers, as their changes of work function are off by 69 to 87%, mostly too negative, and their energies are unchecked. A second, harder search of 55 random layers found a packing over 0.1 eV lower for 3 of them, by up to 0.3 eV (16%). It moved their changes of work function, which depend strongly on the packing, by about 0.14 eV (12%) on average, and by up to 1.6 eV."], "members": [{"member": "R–COOH → RCOO* + H*", "note": "Not every molecule has a bond to the face, going by distances. Protons moved as it relaxed. In each cell the molecules have given 1 to the face, where by the equation they give 2. The values are of the relaxed structure. A run with spin in rev-vdW-DF2, on the relaxations' k-points, kept 0.9 μB a cell, which the values leave out.", "rev-vdW-DF2": -2.06, "r²SCAN+rVV10": -2.19, "optB88-vdW": -2.29, "BEEF-vdW": -1.68}, {"member": "R–NH₂ → RNH₂*", "note": "A run with spin in rev-vdW-DF2, on the relaxations' k-points, kept 1.2 μB a cell, which the values leave out.", "rev-vdW-DF2": -1.68, "r²SCAN+rVV10": -1.81, "optB88-vdW": -1.86, "BEEF-vdW": -1.15}, {"member": "R–OH → RO* + H*", "note": "Protons moved as it relaxed. In each cell the molecules have given 1 to the face, where by the equation they give 2. The values are of the relaxed structure. A run with spin in rev-vdW-DF2, on the relaxations' k-points, kept 1.2 μB a cell, which the values leave out.", "rev-vdW-DF2": -1.75, "r²SCAN+rVV10": -1.89, "optB88-vdW": -1.94, "BEEF-vdW": -1.23}, {"member": "R–PO(OH)₂ → RPO₃H* + H*", "note": "Not every molecule has a bond to the face, going by distances. A proton has passed between the cell's heads, which hold 0 and 2 acidic H, so the equation gives only their average form. A run with spin in rev-vdW-DF2, on the relaxations' k-points, kept 1.0 μB a cell, which the values leave out.", "rev-vdW-DF2": -2.67, "r²SCAN+rVV10": -2.9, "optB88-vdW": -2.94, "BEEF-vdW": -2.01}, {"member": "R–SH → RS* + H*", "note": "A run with spin in rev-vdW-DF2, on the relaxations' k-points, kept 1.1 μB a cell, which the values leave out.", "rev-vdW-DF2": -2.11, "r²SCAN+rVV10": -2.3, "optB88-vdW": -2.26, "BEEF-vdW": -1.59}, {"member": "R–SO₃H → RSO₃* + H*", "note": "Not every molecule has a bond to the face, going by distances. Protons moved as it relaxed. In each cell the molecules have given 1 to the face, where by the equation they give 2. The values are of the relaxed structure. A run with spin in rev-vdW-DF2, on the relaxations' k-points, kept 1.0 μB a cell, which the values leave out.", "rev-vdW-DF2": -2.2, "r²SCAN+rVV10": -2.44, "optB88-vdW": -2.49, "BEEF-vdW": -1.74}], "agreement": {"margin": 0.1, "all methods": {"on_each_member's_sign": {"agree": 6, "disagree": 0}, "on_each_pair's_order": {"agree": 11, "disagree": 0, "too_close_to_tell": 4}}, "r²SCAN+rVV10 against rev-vdW-DF2": {"on_each_member's_sign": {"agree": 6, "disagree": 0}, "on_each_pair's_order": {"agree": 12, "disagree": 0, "too_close_to_tell": 3}, "mean_difference": -0.177, "mean_absolute_difference_as_percent_of_the_mean_size": 8.5, "mean_absolute_difference_in_changes_between_members_as_percent_of_their_mean_size": 14.2}, "optB88-vdW against rev-vdW-DF2": {"on_each_member's_sign": {"agree": 6, "disagree": 0}, "on_each_pair's_order": {"agree": 12, "disagree": 0, "too_close_to_tell": 3}, "mean_difference": -0.218, "mean_absolute_difference_as_percent_of_the_mean_size": 10.5, "mean_absolute_difference_in_changes_between_members_as_percent_of_their_mean_size": 15.9}, "BEEF-vdW against rev-vdW-DF2": {"on_each_member's_sign": {"agree": 6, "disagree": 0}, "on_each_pair's_order": {"agree": 11, "disagree": 0, "too_close_to_tell": 4}, "mean_difference": 0.512, "mean_absolute_difference_as_percent_of_the_mean_size": 24.6, "mean_absolute_difference_in_changes_between_members_as_percent_of_their_mean_size": 25.4}}}, {"quantity": "the change of work function, in eV", "methods_and_checks": ["Plane-wave PAW DFT in VASP 6.6.1, at 0 K with no vibrations. rev-vdW-DF2 relaxed the structures, and r²SCAN+rVV10, optB88-vdW and BEEF-vdW are single points on those. These calculations missed our marks against measured monolayers, as their changes of work function are off by 69 to 87%, mostly too negative, and their energies are unchecked. A second, harder search of 55 random layers found a packing over 0.1 eV lower for 3 of them, by up to 0.3 eV (16%). It moved their changes of work function, which depend strongly on the packing, by about 0.14 eV (12%) on average, and by up to 1.6 eV."], "members": [{"member": "R–COOH → RCOO* + H*", "note": "Not every molecule has a bond to the face, going by distances. Protons moved as it relaxed. In each cell the molecules have given 1 to the face, where by the equation they give 2. The values are of the relaxed structure. A run with spin in rev-vdW-DF2, on the relaxations' k-points, kept 0.9 μB a cell, which the values leave out.", "rev-vdW-DF2": -1.36, "r²SCAN+rVV10": -1.26, "optB88-vdW": -1.33, "BEEF-vdW": -1.25}, {"member": "R–NH₂ → RNH₂*", "note": "A run with spin in rev-vdW-DF2, on the relaxations' k-points, kept 1.2 μB a cell, which the values leave out.", "rev-vdW-DF2": -2.83, "r²SCAN+rVV10": -2.77, "optB88-vdW": -2.83, "BEEF-vdW": -2.77}, {"member": "R–OH → RO* + H*", "note": "Protons moved as it relaxed. In each cell the molecules have given 1 to the face, where by the equation they give 2. The values are of the relaxed structure. A run with spin in rev-vdW-DF2, on the relaxations' k-points, kept 1.2 μB a cell, which the values leave out.", "rev-vdW-DF2": -1.4, "r²SCAN+rVV10": -1.29, "optB88-vdW": -1.38, "BEEF-vdW": -1.29}, {"member": "R–PO(OH)₂ → RPO₃H* + H*", "note": "Not every molecule has a bond to the face, going by distances. A proton has passed between the cell's heads, which hold 0 and 2 acidic H, so the equation gives only their average form. A run with spin in rev-vdW-DF2, on the relaxations' k-points, kept 1.0 μB a cell, which the values leave out.", "rev-vdW-DF2": -0.58, "r²SCAN+rVV10": -0.43, "optB88-vdW": -0.55, "BEEF-vdW": -0.47}, {"member": "R–SH → RS* + H*", "note": "A run with spin in rev-vdW-DF2, on the relaxations' k-points, kept 1.1 μB a cell, which the values leave out.", "rev-vdW-DF2": -2.23, "r²SCAN+rVV10": -2.23, "optB88-vdW": -2.22, "BEEF-vdW": -2.15}, {"member": "R–SO₃H → RSO₃* + H*", "note": "Not every molecule has a bond to the face, going by distances. Protons moved as it relaxed. In each cell the molecules have given 1 to the face, where by the equation they give 2. The values are of the relaxed structure. A run with spin in rev-vdW-DF2, on the relaxations' k-points, kept 1.0 μB a cell, which the values leave out.", "rev-vdW-DF2": -0.88, "r²SCAN+rVV10": -0.75, "optB88-vdW": -0.86, "BEEF-vdW": -0.78}], "agreement": {"margin": 0.3, "all methods": {"on_each_member's_sign": {"agree": 6, "disagree": 0}, "on_each_pair's_order": {"agree": 13, "disagree": 0, "too_close_to_tell": 2}}, "r²SCAN+rVV10 against rev-vdW-DF2": {"on_each_member's_sign": {"agree": 6, "disagree": 0}, "on_each_pair's_order": {"agree": 13, "disagree": 0, "too_close_to_tell": 2}, "mean_difference": 0.0917, "mean_absolute_difference_as_percent_of_the_mean_size": 5.9, "mean_absolute_difference_in_changes_between_members_as_percent_of_their_mean_size": 6.3}, "optB88-vdW against rev-vdW-DF2": {"on_each_member's_sign": {"agree": 6, "disagree": 0}, "on_each_pair's_order": {"agree": 13, "disagree": 0, "too_close_to_tell": 2}, "mean_difference": 0.0183, "mean_absolute_difference_as_percent_of_the_mean_size": 1.2, "mean_absolute_difference_in_changes_between_members_as_percent_of_their_mean_size": 1.4}, "BEEF-vdW against rev-vdW-DF2": {"on_each_member's_sign": {"agree": 6, "disagree": 0}, "on_each_pair's_order": {"agree": 13, "disagree": 0, "too_close_to_tell": 2}, "mean_difference": 0.095, "mean_absolute_difference_as_percent_of_the_mean_size": 6.1, "mean_absolute_difference_in_changes_between_members_as_percent_of_their_mean_size": 2.3}}}]}